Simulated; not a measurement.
{"material": "amorphous Si₅₂La₄₈ oxide", "family": "silicate, aluminate and oxynitride glasses", "design": {"Al": 0, "Mg": 0, "Sr": 0, "La": 48, "Y": 0, "Sc": 0, "Ta": 0, "Ti": 0, "nitrogen": 0}, "nominal_atomic_percent": {"Si": 18.84, "La": 17.39, "O": 63.77}, "method": "One small cell of this glass, which a learned potential quenched from the melt. r²SCAN in the DFT code relaxed the atoms without spin, in a cell whose volume the potential had set, and HSE06 was run on the result. A gap lies between a cell's highest filled and lowest empty levels at Γ, so tail and defect states count. The formation energy is from the elements' crystals and O₂ and N₂ molecules, with no correction. The quench is many orders of magnitude faster than any real melt's, and the glass has no hydrogen or pores, so a deposited film may be denser or lighter. This composition may crystallise or unmix when it is really melted.", "check_against_measurements": "None of these values has been checked against measurements.", "atoms_in_the_cell": {"La": 14, "O": 51, "Si": 15}, "shows_crystalline_order": false, "formation_energy_ev_per_atom": -3.334, "r2scan_gap_ev": 4.122, "hse06_gap_ev": 5.344, "relaxation": {"converged": true, "steps": 8, "energy_change_ev": -0.143, "largest_force_left_ev_per_angstrom": 0.031}, "structure_from_the_learned_potential": {"cubic_cell_side_angstrom": 10.568, "positions_angstrom": {"La": [[7.963, 3.611, 2.488], [8.2, 0.062, 7.424], [6.086, 7.358, 1.657], [1.682, 10.117, 6.908], [1.828, 2.651, 3.001], [4.958, 0.592, 4.462], [2.677, 7.713, 10.027], [0.006, 5.135, 10.531], [2.379, 1.861, 9.796], [6.219, 4.425, 9.518], [5.044, 7.917, 7.073], [0.015, 7.01, 3.087], [5.054, 4.977, 4.304], [0.876, 6.273, 6.742]], "O": [[1.805, 6.324, 1.451], [10.313, 0.877, 6.292], [6.454, 6.721, 5.379], [6.506, 5.347, 2.518], [9.464, 9.853, 0.751], [3.314, 4.487, 2.823], [2.365, 0.572, 4.32], [10.064, 2.366, 3.902], [3.567, 2.798, 4.994], [0.166, 2.698, 9.713], [4.479, 6.048, 8.269], [7.414, 6.616, 9.874], [6.23, 9.387, 3.282], [3.524, 1.666, 1.422], [7.958, 8.908, 5.21], [5.905, 9.773, 8.27], [7.658, 7.578, 7.347], [9.68, 6.247, 8.448], [6.729, 1.328, 6.056], [5.86, 3.095, 0.739], [3.88, 3.586, 9.09], [8.644, 0.016, 3.161], [9.343, 1.779, 1.217], [8.478, 3.751, 10.428], [2.377, 8.833, 2.954], [8.442, 1.315, 9.222], [8.936, 8.745, 9.071], [0.601, 10.142, 9.156], [9.341, 6.61, 5.393], [6.542, 3.746, 7.309], [8.379, 7.956, 2.768], [8.859, 2.97, 6.261], [9.825, 5.103, 2.202], [6.853, 3.524, 4.648], [2.874, 4.515, 6.821], [2.059, 6.793, 4.668], [1.935, 5.532, 8.954], [4.356, 7.097, 3.328], [5.485, 0.623, 0.029], [4.908, 8.585, 10.425], [0.971, 3.264, 5.762], [2.242, 7.948, 7.605], [0.651, 0.248, 2.413], [0.506, 9.208, 4.683], [5.855, 1.488, 2.665], [3.426, 10.246, 9.118], [1.995, 3.882, 0.79], [2.538, 1.79, 7.299], [4.132, 5.807, 0.512], [3.796, 8.853, 5.251], [0.349, 7.84, 0.001]], "Si": [[9.231, 2.321, 10.161], [2.551, 2.989, 6.234], [3.162, 7.854, 4.075], [2.933, 5.129, 1.378], [9.642, 0.343, 1.934], [8.418, 7.197, 8.773], [1.428, 10.003, 3.652], [7.206, 2.92, 6.113], [7.925, 7.3, 5.721], [10.161, 2.303, 5.514], [7.795, 9.228, 3.571], [10.213, 9.187, 10.036], [4.974, 10.006, 9.608], [5.156, 1.73, 1.223], [3.325, 4.903, 8.382]]}}, "structure_relaxed_by_dft": {"cubic_cell_side_angstrom": 10.568, "positions_angstrom": {"La": [[7.969, 3.592, 2.495], [8.168, 0.065, 7.462], [6.061, 7.36, 1.641], [1.653, 10.104, 6.883], [1.858, 2.678, 2.995], [4.987, 0.632, 4.501], [2.633, 7.731, 10.016], [0.018, 5.114, 10.516], [2.392, 1.856, 9.778], [6.223, 4.422, 9.519], [5.082, 7.889, 7.075], [10.565, 7.045, 3.009], [5.052, 4.985, 4.309], [0.861, 6.229, 6.713]], "O": [[1.814, 6.316, 1.421], [10.27, 0.908, 6.311], [6.467, 6.753, 5.371], [6.465, 5.321, 2.504], [9.42, 9.823, 0.79], [3.312, 4.51, 2.807], [2.391, 0.615, 4.29], [10.042, 2.387, 3.901], [3.576, 2.842, 4.944], [0.166, 2.676, 9.733], [4.456, 6.043, 8.243], [7.43, 6.62, 9.869], [6.194, 9.426, 3.36], [3.517, 1.621, 1.361], [7.977, 8.949, 5.24], [5.917, 9.794, 8.243], [7.679, 7.562, 7.344], [9.704, 6.247, 8.444], [6.773, 1.381, 6.097], [5.851, 3.027, 0.681], [3.881, 3.579, 9.077], [8.616, 0.019, 3.178], [9.358, 1.762, 1.233], [8.493, 3.749, 10.464], [2.391, 8.856, 2.964], [8.412, 1.324, 9.255], [8.965, 8.74, 9.072], [0.654, 10.088, 9.281], [9.354, 6.646, 5.36], [6.564, 3.816, 7.296], [8.314, 7.964, 2.791], [8.886, 3.058, 6.248], [9.822, 5.108, 2.202], [6.854, 3.519, 4.629], [2.895, 4.492, 6.805], [2.06, 6.805, 4.663], [1.93, 5.517, 8.932], [4.363, 7.129, 3.339], [5.516, 0.516, 0.077], [4.913, 8.504, 10.324], [0.999, 3.236, 5.709], [2.103, 7.936, 7.603], [0.633, 0.219, 2.427], [0.575, 9.261, 4.743], [5.811, 1.508, 2.677], [3.446, 10.233, 9.114], [2.024, 3.868, 0.764], [2.587, 1.763, 7.246], [4.147, 5.798, 0.489], [3.76, 8.861, 5.3], [0.277, 7.795, 0.11]], "Si": [[9.226, 2.317, 10.187], [2.569, 2.977, 6.202], [3.163, 7.874, 4.093], [2.945, 5.131, 1.352], [9.623, 0.33, 1.959], [8.442, 7.192, 8.769], [1.456, 10.029, 3.66], [7.236, 2.981, 6.111], [7.942, 7.324, 5.708], [10.146, 2.316, 5.508], [7.764, 9.245, 3.601], [10.197, 9.153, 10.097], [4.984, 9.965, 9.596], [5.153, 1.681, 1.205], [3.32, 4.89, 8.369]]}}, "run_times": ["a learned potential's quench at 7 K/ps in LAMMPS, 4 melts to a run, 4 runs (400 to 403 atoms): 2,447 to 3,189 s each on 4 vCPUs (AMD EPYC).", "a learned potential's quench of 6 small cells in LAMMPS (80 atoms): 154 s on 4 vCPUs (AMD EPYC).", "r²SCAN relaxation, 6 runs (80 atoms): 34 to 130 s each on 16 vCPUs (Intel Xeon).", "r²SCAN single point, 6 runs (80 atoms): 6 to 15 s each on 16 vCPUs (AMD EPYC, Intel Xeon).", "HSE06 single point, 6 runs (80 atoms): 22 to 50 s each on 16 vCPUs (Intel Xeon)."]}